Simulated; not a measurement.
{"series": "Adsorption of the hydrides of Ge, As, Se and Br on fluorinated monoclinic HfO₂(-111), with 18.3 F per nm²", "what_changes": "the element", "about": "These values are gathered from the members' own records, and the series may have further members that aren't given here. A pair of members is compared in the methods that have both. The methods disagree on it if two put it in opposite orders, each by more than any stated margin, and it's otherwise too close to tell if one is within that margin. Signs are counted likewise. A percentage is null where the mean size is within the margin. Agreement between methods doesn't show that they're right.", "quantities": [{"quantity": "adsorption energy, in eV", "methods_and_checks": ["Plane-wave PAW DFT, with one adsorbate in a periodic slab's cell. A learned potential proposed the poses, r²SCAN+rVV10 relaxed the best, and the other functionals took its lowest structure, which they relaxed again on metals and left as it was elsewhere, so another form may be lower in them. Each value is for the lowest structure found in which the adsorbate stays whole, counted from the clean slab and the free adsorbate, and is negative for binding. A member that reacted in every start, or in effect in its lowest structure, is missing. Reactions weren't searched for and no barrier was calculated, so a member with no remark on a lower product may be only metastable too. Members can also differ in their cell, as each one's coverage shows, and unlike surfaces in their slab's thickness and in how fully they're ended."], "members": [{"member": "GeH4", "note": "0.8 per nm²; H partly bonded to the surface's Hf at 2.38 Å; counted from a metastable form of the clean slab; its class is unchecked against measurements", "r²SCAN+rVV10": -0.32, "rev-vdW-DF2": -0.22, "RPBE-D3": -0.17, "HSE06-D3": -0.38, "ωB97M-V": -0.34}, {"member": "AsH3", "note": "0.8 per nm²; As bonded to the surface's Hf at 3.07 Å, with 1 Hf–F bond of the slab opened; counted from a metastable form of the clean slab; its class is unchecked against measurements", "r²SCAN+rVV10": -0.53, "rev-vdW-DF2": -0.38, "RPBE-D3": -0.31, "HSE06-D3": -0.68, "ωB97M-V": -0.54}, {"member": "H2Se", "note": "0.8 per nm²; Se bonded to the surface's Hf at 3.09 Å, with 1 Hf–F bond of the slab opened; counted from a metastable form of the clean slab; its class is unchecked against measurements", "r²SCAN+rVV10": -0.63, "rev-vdW-DF2": -0.5, "RPBE-D3": -0.38, "HSE06-D3": -0.73, "ωB97M-V": -0.6}, {"member": "HBr", "note": "0.8 per nm²; Br partly bonded to the surface's Hf at 3.38 Å; counted from a metastable form of the clean slab; its class is unchecked against measurements", "r²SCAN+rVV10": -0.37, "rev-vdW-DF2": -0.25, "RPBE-D3": -0.14, "HSE06-D3": -0.39, "ωB97M-V": -0.38}], "agreement": {"margin": 0.05, "all methods": {"on_each_member's_sign": {"agree": 4, "disagree": 0}, "on_each_pair's_order": {"agree": 4, "disagree": 0, "too_close_to_tell": 2}}, "rev-vdW-DF2 against r²SCAN+rVV10": {"on_each_member's_sign": {"agree": 4, "disagree": 0}, "on_each_pair's_order": {"agree": 5, "disagree": 0, "too_close_to_tell": 1}, "mean_difference": 0.125, "mean_absolute_difference_as_percent_of_the_mean_size": 27.0, "mean_absolute_difference_in_changes_between_members_as_percent_of_their_mean_size": 14.7}, "RPBE-D3 against r²SCAN+rVV10": {"on_each_member's_sign": {"agree": 4, "disagree": 0}, "on_each_pair's_order": {"agree": 5, "disagree": 0, "too_close_to_tell": 1}, "mean_difference": 0.212, "mean_absolute_difference_as_percent_of_the_mean_size": 45.9, "mean_absolute_difference_in_changes_between_members_as_percent_of_their_mean_size": 28.4}, "HSE06-D3 against r²SCAN+rVV10": {"on_each_member's_sign": {"agree": 4, "disagree": 0}, "on_each_pair's_order": {"agree": 4, "disagree": 0, "too_close_to_tell": 2}, "mean_difference": -0.0825, "mean_absolute_difference_as_percent_of_the_mean_size": 17.8, "mean_absolute_difference_in_changes_between_members_as_percent_of_their_mean_size": 39.4}, "ωB97M-V against r²SCAN+rVV10": {"on_each_member's_sign": {"agree": 4, "disagree": 0}, "on_each_pair's_order": {"agree": 5, "disagree": 0, "too_close_to_tell": 1}, "mean_difference": -0.0025, "mean_absolute_difference_as_percent_of_the_mean_size": 3.8, "mean_absolute_difference_in_changes_between_members_as_percent_of_their_mean_size": 13.8}}}]}